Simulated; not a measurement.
{"material": "amorphous Si₅₇Al₄₃ oxynitride with 36% N", "family": "silicate, aluminate and oxynitride glasses", "design": {"Al": 43, "Mg": 0, "Sr": 0, "La": 0, "Y": 0, "Sc": 0, "Ta": 0, "Ti": 0, "nitrogen": 36}, "nominal_atomic_percent": {"Si": 22.68, "Al": 17.11, "O": 38.53, "N": 21.67}, "method": "One small cell of this glass, which a learned potential quenched from the melt. r²SCAN in the DFT code relaxed the atoms without spin, in a cell whose volume the potential had set, and HSE06 was run on the result. A gap lies between a cell's highest filled and lowest empty levels at Γ, so tail and defect states count. The formation energy is from the elements' crystals and O₂ and N₂ molecules, with no correction. The quench is many orders of magnitude faster than any real melt's, and the glass has no hydrogen or pores, so a deposited film may be denser or lighter. This composition may crystallise, unmix or lose nitrogen when it is really melted.", "check_against_measurements": "None of these values has been checked against measurements.", "atoms_in_the_cell": {"Al": 15, "N": 17, "O": 31, "Si": 17}, "shows_crystalline_order": false, "formation_energy_ev_per_atom": -2.28, "r2scan_gap_ev": 3.146, "hse06_gap_ev": 4.061, "relaxation": {"converged": true, "steps": 7, "energy_change_ev": -0.132, "largest_force_left_ev_per_angstrom": 0.013}, "structure_from_the_learned_potential": {"cubic_cell_side_angstrom": 9.824, "positions_angstrom": {"Al": [[2.958, 3.769, 3.329], [3.429, 7.304, 7.715], [5.178, 6.126, 2.493], [6.321, 0.232, 8.519], [7.788, 9.144, 6.274], [3.245, 0.855, 4.268], [9.141, 1.92, 1.953], [9.568, 0.935, 4.959], [0.854, 8.832, 3.107], [4.566, 8.499, 0.231], [5.655, 7.023, 6.309], [5.989, 3.047, 9.672], [1.54, 7.159, 0.027], [6.071, 5.872, 9.31], [3.854, 9.69, 6.935]], "N": [[2.809, 3.696, 5.237], [9.188, 7.639, 3.529], [8.337, 7.778, 0.795], [5.074, 0.575, 4.219], [0.275, 2.789, 0.564], [1.96, 3.004, 7.987], [4.233, 9.639, 1.703], [6.798, 8.699, 2.87], [7.787, 6.172, 8.484], [6.938, 5.888, 3.134], [2.31, 9.108, 4.179], [1.142, 7.736, 1.664], [4.189, 8.051, 6.052], [2.777, 5.642, 7.307], [1.482, 5.279, 9.721], [9.191, 5.343, 1.607], [0.321, 7.787, 8.487]], "O": [[8.076, 3.176, 2.64], [8.178, 0.691, 1.258], [4.265, 4.777, 2.929], [4.704, 2.453, 0.817], [0.13, 0.759, 3.238], [5.608, 4.229, 8.271], [3.131, 7.661, 9.408], [5.072, 5.278, 5.889], [3.172, 1.281, 6.078], [5.299, 6.929, 8.033], [3.1, 1.984, 2.878], [2.275, 8.9, 7.281], [6.288, 9.145, 0.235], [5.759, 2.68, 5.859], [7.523, 4.435, 6.452], [7.715, 8.82, 8.027], [2.718, 6.316, 4.697], [0.533, 0.758, 8.43], [9.602, 9.367, 6.215], [1.532, 4.171, 2.501], [4.548, 9.65, 8.531], [2.439, 1.243, 0.325], [6.676, 4.48, 0.743], [6.099, 0.182, 6.629], [0.198, 4.832, 7.281], [0.69, 2.108, 5.708], [5.251, 6.781, 0.83], [6.777, 1.87, 8.73], [4.542, 7.655, 3.457], [7.78, 0.886, 5.118], [7.134, 7.63, 5.426]], "Si": [[5.197, 9.209, 3.015], [7.709, 4.679, 2.126], [3.252, 5.203, 5.765], [8.509, 5.119, 7.499], [9.46, 7.011, 1.917], [7.548, 7.382, 3.735], [7.468, 9.107, 1.352], [8.538, 7.656, 8.944], [6.154, 1.205, 5.321], [0.718, 4.373, 1.141], [3.663, 1.377, 1.378], [1.656, 4.708, 8.161], [3.294, 7.828, 4.613], [2.096, 2.572, 6.308], [0.728, 9.177, 7.628], [5.939, 4.048, 6.663], [1.278, 1.971, 9.262]]}}, "structure_relaxed_by_dft": {"cubic_cell_side_angstrom": 9.824, "positions_angstrom": {"Al": [[2.955, 3.78, 3.308], [3.45, 7.28, 7.718], [5.181, 6.112, 2.484], [6.313, 0.259, 8.536], [7.781, 9.158, 6.297], [3.232, 0.852, 4.252], [9.132, 1.919, 1.937], [9.571, 0.923, 4.942], [0.851, 8.82, 3.092], [4.557, 8.511, 0.245], [5.666, 7.027, 6.304], [6.0, 3.042, 9.692], [1.565, 7.147, 0.045], [6.076, 5.867, 9.325], [3.82, 9.688, 6.943]], "N": [[2.819, 3.69, 5.229], [9.182, 7.648, 3.516], [8.335, 7.787, 0.811], [5.066, 0.574, 4.233], [0.261, 2.798, 0.556], [1.951, 3.003, 7.983], [4.204, 9.636, 1.725], [6.783, 8.71, 2.859], [7.815, 6.151, 8.528], [6.934, 5.895, 3.122], [2.298, 9.101, 4.192], [1.15, 7.71, 1.675], [4.181, 8.04, 6.061], [2.768, 5.647, 7.29], [1.494, 5.272, 9.724], [9.192, 5.349, 1.613], [0.325, 7.786, 8.517]], "O": [[8.051, 3.165, 2.628], [8.178, 0.697, 1.233], [4.281, 4.751, 2.895], [4.705, 2.444, 0.811], [0.123, 0.753, 3.227], [5.604, 4.227, 8.275], [3.145, 7.661, 9.393], [5.079, 5.282, 5.881], [3.182, 1.283, 6.067], [5.316, 6.909, 8.026], [3.098, 1.988, 2.878], [2.259, 8.906, 7.277], [6.264, 9.188, 0.249], [5.769, 2.686, 5.862], [7.532, 4.431, 6.466], [7.709, 8.813, 8.049], [2.735, 6.298, 4.67], [0.537, 0.76, 8.432], [9.585, 9.374, 6.228], [1.522, 4.168, 2.502], [4.541, 9.669, 8.528], [2.429, 1.248, 0.324], [6.673, 4.494, 0.749], [6.119, 0.195, 6.642], [0.209, 4.83, 7.268], [0.724, 2.09, 5.666], [5.246, 6.787, 0.826], [6.796, 1.888, 8.729], [4.544, 7.653, 3.465], [7.777, 0.863, 5.094], [7.13, 7.646, 5.428]], "Si": [[5.188, 9.21, 3.022], [7.719, 4.681, 2.133], [3.243, 5.198, 5.753], [8.531, 5.146, 7.486], [9.459, 7.01, 1.923], [7.547, 7.387, 3.715], [7.467, 9.12, 1.346], [8.543, 7.651, 8.97], [6.161, 1.201, 5.326], [0.717, 4.373, 1.138], [3.656, 1.381, 1.372], [1.673, 4.709, 8.17], [3.285, 7.819, 4.606], [2.107, 2.574, 6.309], [0.72, 9.17, 7.65], [5.947, 4.056, 6.675], [1.259, 1.973, 9.266]]}}, "run_times": ["a learned potential's quench at 7 K/ps in LAMMPS, 4 melts to a run, 4 runs (397 to 402 atoms): 5,010 to 5,038 s each on 4 vCPUs (AMD EPYC).", "a learned potential's quench of 6 small cells in LAMMPS (78 atoms): 215 s on 4 vCPUs (AMD EPYC).", "r²SCAN relaxation, 6 runs (78 to 83 atoms): 15 to 22 s each on 16 vCPUs (AMD EPYC, Intel Xeon).", "r²SCAN single point, 6 runs (78 to 83 atoms): 5 to 7 s each on 16 vCPUs (AMD EPYC, Intel Xeon).", "HSE06 single point, 6 runs (78 to 83 atoms): 11 to 36 s each on 16 vCPUs (AMD EPYC, Intel Xeon)."]}